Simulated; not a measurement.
{"property": "local vibrational modes of a defect", "host": "zinc-blende GaP", "formula": "GaP", "defect": "Si on a site of Ga paired with a vacancy of Ga", "symbol": "Si_Ga–v_Ga", "charge": "-2", "space_group_of_the_host": "F-43m", "series": ["Local modes of Si on a site of Ga paired with another defect, in zinc-blende GaP", "Local modes of Si_Ga–v_Ga in zinc-blende GaP, by charge", "Local modes of Si_Ga–v_Ga(-2) across hosts"], "method": "Every value is calculated by DFT, and not measured, in the plane-wave PAW program VASP 6.6.1, and is in the meta-GGA r²SCAN unless it's under another method's name. The cell has 64 sites, on the lattice of r²SCAN in our DFT code, with a shifted 2×2×2 k-mesh, a cutoff of 500 eV and the PAW files Ga_d_GW, P_GW and Si. Its charge has a uniform background, and its forces no correction for that. Each run began with a rough one in PBEsol, from neutral atoms, whose mismatch in charge can set off a BRMIX warning there. The form and spin that it starts from were the lowest at this charge in HSE06, in a search of many sites, shapes and spins in our DFT code, on an earlier build, in which this charge is stable for some Fermi levels. That leaves out states whose carrier spreads into the host's bands. Such a search misses a lower form in about 4% of cases. r²SCAN relaxed that start, and moved the light atom (Si#1) by ±0.02 Å along three axes. The other force constants began as the perfect supercell's in r²SCAN, with guessed springs for new bonds. Those that a local mode needs were then calculated, by further moves along it, until at least 95% of it lay along calculated moves. That analysis is by our own code. To compare methods, r²SCAN, the screened hybrid HSE06 and the GGAs PBEsol and RPBE were each set to relax the defect in a cell of 64 sites with one k-point, and to move it there along the highest of those modes, up to three (only the highest of a degenerate set), allowing for a small change in their shape. All keep that one lattice. Each method's own would change its values. There is no dispersion term, spin–orbit coupling, temperature or zero-point expansion of the lattice.", "lab_check": "For modes of heavier atoms, r²SCAN passed a check against 45 measured lines in semiconductors, with none in an oxide. It found no mode for one. Its harmonic values of the rest were 2.0% off on average and 9% at worst, and its changes between defects in one host were 8% off, with the right sign in 269 of the 270 that were over 3%. HSE06 was about 2% off, and PBEsol and RPBE 3 to 4% too low. Over both H and heavier atoms, 45 isotope shifts were 4.6% off. Most of the measured lines were read in abstracts, reviews and tables, and no mode in a gap of the host's bands was among them.", "known_error": "No larger cell was tried in this host. In silicon, a cell of this size with this k-mesh mostly gave wavenumbers up to 3% lower than one of 216 sites, and another structure for H beside Pt or Ag. Harder PAW files at 950 eV changed 115 defects' modes by 0.5% on average and 7% at most. Moving every atom changed three defects' by at most 0.2%. A mode near a band's edge can count as local in one cell and not in another, and one can be missed if it's weakly localised, above all in a gap, or if it lies mostly on a displaced neighbour. Under 1,000 cm⁻¹ HSE06's values, which come from its forces, are now and then rough. ", "definitions": "A local mode here lies outside the perfect crystal's phonon bands (over 1% above their top, or in a gap and 2.5% clear of them), and has at least 30% of its kinetic energy on the light atoms and their neighbours. The defect's other atoms may have modes of their own, which are given apart, and only where they were calculated and lie over 2% above the bands. The point group is that of the atoms within about 3 Å of the defect, to 0.05 Å. Modes that it makes degenerate are given as one, at their mean, since the cell's shape and its k-points can split them, and can lower the point group too. Wavenumbers are harmonic unless they're called anharmonic, and are for each element's commonest isotope. Whether a mode shows in infrared absorption or Raman scattering isn't calculated. A light atom's force constants and own wavenumbers are with every other atom held, along its three principal axes, and aren't lines of a spectrum. Its quartiles are those of the wavenumbers among which its kinetic energy along that axis is shared once all atoms move. Inside the host's bands these are rough, since they rest mostly on the perfect crystal's force constants, and are no sharp lines. A small v is a vacancy.", "structure_in_r²SCAN": {"shape": "One Si lies on a 4-fold site of Ga, with 4 P at 2.23 to 2.31 Å. A 4-fold site of Ga is empty, 3.82 Å from the Si.", "point_group": "Cs", "atoms_Å": {"Si#1": "0.000 0.000 0.000", "P#2": "1.359 -1.131 -1.359", "P#3": "-1.363 -1.249 1.364", "P#4": "1.295 1.377 1.328", "P#5": "-1.328 1.377 -1.294", "Ga#6": "2.634 -2.587 -0.004", "P#7": "1.467 1.302 -3.951", "P#8": "3.953 1.302 -1.467"}, "largest_force_left_eV/Å": 0.005}, "electrons_in_r²SCAN": {"net_spin_μB": 0, "least_gap_within_one_spin_at_the_k_point_eV": 1.7, "energies_of_other_net_spins_above_it_unrelaxed_with_64_sites_and_one_k_point_eV": {"2 μB": 1.75}}, "top_of_the_host's_phonon_bands_in_r²SCAN": "398 cm⁻¹, from the force constants of a perfect cell of 216 sites. Those lack the long-range field of the longest longitudinal optical waves, which may lie higher, or in a gap. Without that field a gap among the optical bands can also close, and a mode in it then isn't listed.", "local_modes": [{"r²SCAN_wavenumber_cm⁻¹": 475, "degeneracy": 1, "lies": "20% above the host's phonon bands", "motion": "It mainly stretches P#2–Si#1.", "shares_of_its_kinetic_energy": {"Si#1": 0.59, "P#2": 0.29, "P#3": 0.06}, "moves_for_a_longest_of_1": {"Si#1": "-0.67 0.32 0.67", "P#2": "0.37 -0.39 -0.39", "P#3": "0.21 0.10 -0.21", "P#4": "0.04 -0.08 -0.12", "P#5": "0.12 -0.08 -0.04"}, "changes_of_bonds_with_those_moves": {"Si#1–P#2": 1.64, "Si#1–P#3": -0.92, "Si#1–P#5": -0.29, "Si#1–P#4": -0.3}, "direction_of_Si#1's_move": "16° from a ⟨111⟩ direction", "isotopes_in_r²SCAN": [{"change": "³⁰Si in place of ²⁸Si at Si#1", "wavenumber_cm⁻¹": 466, "shift_cm⁻¹": -9.4}], "by_method_with_64_sites_and_one_k_point_cm⁻¹": {"r²SCAN": 483, "HSE06": 494, "PBEsol": 469, "RPBE": 480}, "methods'_range_as_%_of_their_mean": 5.1}, {"r²SCAN_wavenumber_cm⁻¹": 436, "degeneracy": 1, "lies": "10% above the host's phonon bands", "shares_of_its_kinetic_energy": {"Si#1": 0.52, "P#3": 0.21, "P#5": 0.1, "P#4": 0.1}, "moves_for_a_longest_of_1": {"Si#1": "0.22 0.95 -0.24", "P#2": "0.07 -0.13 -0.06", "P#3": "-0.32 -0.39 0.33", "P#4": "-0.17 -0.35 -0.14", "P#5": "0.16 -0.34 0.18"}, "changes_of_bonds_with_those_moves": {"Si#1–P#2": 0.35, "Si#1–P#3": 1.38, "Si#1–P#5": -0.97, "Si#1–P#4": -0.93}, "direction_of_Si#1's_move": "19° from a ⟨100⟩ direction", "isotopes_in_r²SCAN": [{"change": "³⁰Si in place of ²⁸Si at Si#1", "wavenumber_cm⁻¹": 428, "shift_cm⁻¹": -7.5}], "by_method_with_64_sites_and_one_k_point_cm⁻¹": {"r²SCAN": 438, "HSE06": 450, "PBEsol": 428, "RPBE": 439}, "methods'_range_as_%_of_their_mean": 4.8}, {"r²SCAN_wavenumber_cm⁻¹": 433, "degeneracy": 1, "lies": "9% above the host's phonon bands", "shares_of_its_kinetic_energy": {"Si#1": 0.52, "P#5": 0.19, "P#4": 0.18, "P#2": 0.03}, "moves_for_a_longest_of_1": {"Si#1": "-0.71 -0.01 -0.70", "P#2": "0.15 0.00 0.15", "P#3": "0.13 0.01 0.11", "P#4": "0.32 0.27 0.36", "P#5": "0.37 -0.26 0.35", "P#8": "-0.04 0.00 0.04"}, "changes_of_bonds_with_those_moves": {"Si#1–P#5": -1.36, "Si#1–P#4": 1.36}, "direction_of_Si#1's_move": "1° from a ⟨110⟩ direction", "isotopes_in_r²SCAN": [{"change": "³⁰Si in place of ²⁸Si at Si#1", "wavenumber_cm⁻¹": 426, "shift_cm⁻¹": -7.5}], "by_method_with_64_sites_and_one_k_point_cm⁻¹": {"r²SCAN": 431, "HSE06": 440, "PBEsol": 419, "RPBE": 431}, "methods'_range_as_%_of_their_mean": 4.9}, {"r²SCAN_wavenumber_cm⁻¹": 282, "degeneracy": 1, "lies": "in the gap between the host's phonon bands, from 255 to 329 cm⁻¹", "motion": "It's mostly a motion of other atoms, with under a tenth of its kinetic energy on Si#1.", "shares_of_its_kinetic_energy": {"P#2": 0.23, "P#8": 0.14, "P#7": 0.07, "Ga#6": 0.06, "P#4": 0.03, "P#5": 0.03, "Si#1": 0.03, "P#3": 0.02}, "moves_for_a_longest_of_1": {"Si#1": "-0.26 0.14 0.24", "P#2": "0.27 0.92 -0.30", "P#3": "-0.18 -0.17 0.17", "P#4": "-0.16 0.10 0.33", "P#5": "-0.32 0.09 0.16", "Ga#6": "0.15 -0.23 0.22", "P#7": "0.31 -0.33 0.34", "P#8": "-0.46 -0.44 -0.42"}, "changes_of_bonds_with_those_moves": {"Si#1–P#2": 0.25}, "isotopes_in_r²SCAN": [{"change": "³⁰Si in place of ²⁸Si at Si#1", "wavenumber_cm⁻¹": 282, "shift_cm⁻¹": -0.3}]}], "light_atoms_in_r²SCAN": [{"atom": "Si#1", "neighbours_Å": {"P#2": 2.231, "P#3": 2.297, "P#5": 2.31, "P#4": 2.31}, "principal_axes": [{"axis": "-0.66 0.34 0.66", "force_constant_eV/Å²": 15.5, "own_wavenumber_cm⁻¹": 388, "quartiles_cm⁻¹": [180, 480, 480]}, {"axis": "-0.24 -0.94 0.24", "force_constant_eV/Å²": 12.7, "own_wavenumber_cm⁻¹": 352, "quartiles_cm⁻¹": [240, 440, 440]}, {"axis": "0.71 0.00 0.71", "force_constant_eV/Å²": 12.6, "own_wavenumber_cm⁻¹": 351, "quartiles_cm⁻¹": [240, 430, 430]}]}], "bonds_by_method_with_64_sites_and_one_k_point_Å": {"mean from Si#1 to P#2, P#3, P#5 and P#4": {"r²SCAN": 2.284, "HSE06": 2.28, "PBEsol": 2.292, "RPBE": 2.283}}, "host_crystal": {"primitive_cell_Å": ["2.7260 -2.7260 0.0000", "-2.7260 0.0000 -2.7260", "2.7260 2.7260 0.0000"], "supercell_matrices": {"64 sites": [[-2, -4, -2], [-2, 0, 2], [-2, 0, -2]]}}, "run_times": ["r²SCAN relaxation, force constants and local modes, in VASP, in the small cell, on a 2×2×2 k-mesh (63 atoms): 5,904 s on 32 vCPUs (AMD EPYC).", "r²SCAN relaxation and displacements, in VASP, in the small cell (63 atoms): 941 s on 16 vCPUs (AMD EPYC).", "HSE06 relaxation and displacements, in VASP, in the small cell (63 atoms): 1,682 s on 32 vCPUs (Intel Xeon).", "PBEsol relaxation and displacements, in VASP, in the small cell (63 atoms): 286 s on 16 vCPUs (AMD EPYC).", "RPBE relaxation and displacements, in VASP, in the small cell (63 atoms): 561 s on 16 vCPUs (AMD EPYC).", "r²SCAN single point at another spin, in VASP, in the small cell (63 atoms): 205 s on 16 vCPUs (Intel Xeon)."]}